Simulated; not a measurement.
{"formula": "Y5O4(SeO3)2Br3", "space_group": "C2/m", "property": "orbital make-up of the electronic states", "method": {"name": "r²SCAN, with Löwdin's projections of the states", "program": "our DFT code", "known_error": "In our tests on 61 crystals, our DFT code and VASP agreed within 0.05 eV on a centre and 1 point on a share nine times in ten, but another choice of orbitals often changes a share by 10 to 60% of itself, and typically moves a centre by 0.1 eV, or by 0.3 for an early metal's d and 0.7 for a metal's p."}, "notes": ["Our DFT code projects the states on free atoms' orbitals, made orthogonal by Löwdin's method, and our own script averages over energy, so counts and shares are approximate.", "A shell's centre is the mean energy of the middle 80% of its filled states, over all its element's atoms, and its marks are the means around their 10% and 90% points. Its count includes its share of the bonds, so a formally empty shell has one too.", "What a shell has below the lowest energy that is counted, as in the 2s bands of N, O and F, is left out, so its count can be short.", "Energies are from the valence-band top, and states are counted down to −12 eV. A shell may have gaps between its marks, so its centre is a mean and needn't be a level. Weight in a distant band can pull a mark far out, and the centre too.", "The shares of the highest filled and the lowest empty state are means over any states that are degenerate with them. Those within 0.3 eV can differ, since a flatter band nearby can outweigh that state.", "The rest of the states lies in shells that aren't named, such as most elements' outer s, or in no orbital, as between the atoms. Most metals' empty p shells aren't projected on, so their neighbours' counts and shares take in part of that weight.", "The d shell of Y is wide enough to take in part of the neighbours' states, so its weight in the filled states can be too high.", "These states are calculated without spin–orbit coupling, which would split Br 4p and Se 4p.", "The remaining notes are on the crystal's structure and ground state.", "The gap in r²SCAN is typically 20 to 30% too narrow, by our tests."], "values": {"filled_shells": {"Y 4d": {"electrons_per_atom": 1.2, "centre_eV": -2.55, "lower_mark_eV": -5.1, "upper_mark_eV": -1.0}, "Se 4p": {"electrons_per_atom": 2.1, "centre_eV": -5.46, "lower_mark_eV": -6.5, "upper_mark_eV": -1.8}, "Br 4p": {"electrons_per_atom": 5.5, "centre_eV": -0.94, "lower_mark_eV": -2.4, "upper_mark_eV": -0.1}, "O 2p": {"electrons_per_atom": 4.9, "centre_eV": -2.59, "lower_mark_eV": -5.8, "upper_mark_eV": -0.8}}, "shares_within_0.3_eV_of_the_valence_band_top_percent": {"Br 4p": 80, "O 2p": 16, "Y 4d": 2, "Se 4p": 1, "the rest": 2}, "shares_within_0.3_eV_of_the_conduction_band_bottom_percent": {"Se 4p": 43, "Y 4d": 24, "O 2p": 17, "Br 4p": 1, "the rest": 16}, "shares_of_the_highest_filled_state_percent": {"Br 4p": 88, "O 2p": 9, "Y 4d": 1, "Se 4p": 1, "the rest": 1}, "shares_of_the_lowest_empty_state_percent": {"Se 4p": 50, "Y 4d": 17, "O 2p": 16, "the rest": 16}}, "structure": {"cell": {"a": 12.211, "b": 5.462, "c": 10.062, "beta": 88.6}, "sites": [["Y", "2a", 0, 0, 0], ["Y", "4i", 0.29, 0, 0.9009], ["Y", "4i", 0.3953, 0, 0.2268], ["Se", "4i", 0.0855, 0, 0.3052], ["Br", "2d", 0, 0.5, 0.5], ["Br", "4i", 0.1785, 0, 0.6401], ["O", "4i", 0.2181, 0, 0.2642], ["O", "8j", 0.0492, 0.2377, 0.1986], ["O", "8j", 0.1454, 0.253, 0.9426]], "relaxed_in": "r²SCAN", "starting_structure": "a guess, made by putting other elements into another crystal's structure, and relaxing or resizing it with learned potentials"}, "ground_state": {"method": "r²SCAN", "program": "our DFT code", "energy_above_hull_meV_per_atom": 0, "magnetic_order": "none"}, "run_times": {"this_property": ["Our DFT code, r²SCAN single point with density of states (20 atoms, 75 k-points, 726-point k-mesh for the density of states): 46 s on 16 vCPUs (Intel Xeon)."]}}